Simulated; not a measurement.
{"formula": "BaSrTi2O6", "space_group": "Fm-3m", "property": "relaxed structure and ground state", "method": {"name": "SCAN", "program": "VASP 6.6.1", "in_general": "The crystal is relaxed with density functional theory in VASP, a plane-wave PAW code, using SCAN, a meta-GGA functional, with spin. DFT starts from a learned potential's guess (PET-MAD or PET-OMat) where that lies near the starting structure, and from the starting structure too where the guess goes far. A few collinear magnetic orders are tried wherever a moment survives, and the relaxation keeps the starting symmetry unless such an order lowers it. All this is at 0 K, for perfectly ordered crystals, without zero-point energy, spin–orbit coupling, a Hubbard U or long-range dispersion forces. VASP gives the energies, forces and stresses, and our own optimiser moves the atoms and the cell, with the stress corrected for the finite cutoff.", "caveats": ["The real crystal has Ba and Sr at random. This is an ordered cubic model of it, in which they alternate."]}, "structure": {"cell": {"a": 7.891}, "sites": [["Ba", "4a", 0, 0, 0], ["Sr", "4b", 0.5, 0.5, 0.5], ["Ti", "8c", 0.25, 0.25, 0.25], ["O", "24d", 0, 0.25, 0.25]], "relaxed_in": "SCAN", "starting_structure": "a guess, made by putting Sr on some of the Ba sites of a supercell of BaTiO3", "before_relaxation": {"space_group": "Fm-3m", "cell": {"a": 7.899}, "sites": [["Ba", "4a", 0, 0, 0], ["Sr", "4b", 0.5, 0.5, 0.5], ["Ti", "8c", 0.25, 0.25, 0.25], ["O", "24d", 0, 0.25, 0.25]]}}, "values": {"volume_Å3_per_atom": 12.28, "density_g_per_cm3": 5.63, "formation_energy_eV_per_atom": -3.458, "band_gap_eV": 2.21, "least_direct_gap_eV": 2.21, "magnetic_order": "none"}, "notes_on_the_results": {"notes": ["Relaxed BaSrTi₂O₆: space group Fm-3m, 10 atoms in the primitive cell, 12.28 Å³ per atom, 5.63 g/cm³", "Neighbours: Ba has 12 O at 2.79 Å [BaO₁₂ cuboctahedron]. Sr has 12 O at 2.79 Å [SrO₁₂ cuboctahedron]. Ti has 6 O at 1.97 Å [TiO₆ octahedron]. O has 2 Ti at 1.97 Å (180° apart), 2 Ba at 2.79 Å and 2 Sr at 2.79 Å. The shortest Ba–Ti distance is 3.42 Å, Sr–Ti 3.42 Å, Ba–Sr 3.95 Å and Ti–Ti 3.95 Å.", "Formation energy: −3.458 eV per atom, from bcc Ba (space group Im-3m), fcc Sr (space group Fm-3m, ferromagnetic in SCAN, unlike the real metal), ω-Ti (space group P6/mmm, ferrimagnetic in SCAN, unlike the real metal; SCAN puts this form 27 meV per atom lower than hcp Ti) and O₂ molecules.", "Magnetism: no moments survive from a start with parallel spins.", "Band gap (SCAN): 2.21 eV, direct, at Γ."]}, "run_times": {"this_calculation": ["The learned potential PET-MAD, first guess at the structure, which DFT may not use (10 atoms): 14 s on 4 vCPUs (AMD EPYC).", "VASP, SCAN single point, 2 runs (10 atoms): 2.1 min (6×6×6 k-mesh) and 2.3 min (4×4×4 k-mesh, spin-polarised, light settings) on 4 vCPUs (AMD EPYC).", "The learned potential PET-OMat, finite-difference Hessian to precondition DFT's relaxation (10 atoms): 14 s on 4 vCPUs (AMD EPYC).", "VASP, SCAN relaxation (10 atoms, 4×4×4 k-mesh, 3 steps): 4.3 min on 4 vCPUs (AMD EPYC).", "VASP, SCAN single point with band energies (10 atoms, 4×4×4 k-mesh, bands at 34 k-points): 3.2 min on 4 vCPUs (AMD EPYC).", "Together these used 49 vCPU-minutes."]}}